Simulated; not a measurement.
{"formula": "Sr3Ga2Ge4", "space_group": "C2/m", "property": "orbital make-up of the electronic states", "method": {"name": "r²SCAN, with Löwdin's projections of the states", "program": "our DFT code", "known_error": "In our tests on 61 crystals, our DFT code and VASP agreed within 0.05 eV on a centre and 1 point on a share nine times in ten, but another choice of orbitals often changes a share by 10 to 60% of itself, and typically moves a centre by 0.1 eV, or by 0.3 for an early metal's d and 0.7 for a metal's p."}, "notes": ["Our DFT code projects the states on free atoms' orbitals, made orthogonal by Löwdin's method, and our own script averages over energy, so counts and shares are approximate.", "A shell's centre is the mean energy of the middle 80% of its filled states, over all its element's atoms, and its marks are the means around their 10% and 90% points. Its count includes its share of the bonds, so a formally empty shell has one too.", "Energies are from the Fermi level, and states are counted down to −17 eV. A shell may have gaps between its marks, so its centre is a mean and needn't be a level. Weight in a distant band can pull a mark far out, and the centre too.", "Densities of states are of both spins, and are converged to about 5%, except beside narrow peaks and in dips. Those at the Fermi level are averaged over about 0.1 eV, so beside a steep edge they take in its tail.", "The rest of the states lies in shells that aren't named, such as most elements' outer s, or in no orbital, as between the atoms. Most metals' empty p shells aren't projected on, so their neighbours' counts and shares take in part of that weight.", "The empty d shell of Sr is projected on for the shares, and not for the counts.", "The d shell of Sr is wide enough to take in part of the neighbours' states, so its weight at the Fermi level can be too high."], "values": {"filled_shells": {"Ga 4s": {"electrons_per_atom": 1.1, "centre_eV": -6.89, "lower_mark_eV": -10.5, "upper_mark_eV": -3.2}, "Ga 4p": {"electrons_per_atom": 2.1, "centre_eV": -4.0, "lower_mark_eV": -9.3, "upper_mark_eV": -1.2}, "Ge 4s": {"electrons_per_atom": 1.5, "centre_eV": -8.46, "lower_mark_eV": -10.6, "upper_mark_eV": -4.0}, "Ge 4p": {"electrons_per_atom": 3.3, "centre_eV": -2.56, "lower_mark_eV": -6.3, "upper_mark_eV": -0.8}}, "states_at_the_fermi_level_per_eV_per_atom": 0.072, "mean_states_per_eV_per_atom_in_ranges_from_the_fermi_level": {"−1.5 to 0 eV": 0.4, "−0.3 to 0 eV": 0.13, "0 to 0.3 eV": 0.055, "0 to 1.5 eV": 0.35}, "shares_at_the_fermi_level_percent": {"Ge 4p": 56, "Sr 4d": 24, "Ga 4p": 7, "Ga 4s": 5, "Ge 4s": 3, "the rest": 4}, "states_at_the_fermi_level_per_eV_per_atom_of_its_element": {"Sr 4d": 0.052, "Ga 4s": 0.015, "Ga 4p": 0.023, "Ge 4s": 0.005, "Ge 4p": 0.091}}, "structure": {"cell": {"a": 12.544, "b": 4.179, "c": 8.965, "beta": 109.71}, "sites": [["Sr", "2a", 0, 0, 0], ["Sr", "4i", 0.39, 0, 0.3161], ["Ga", "4i", 0.2971, 0, 0.6595], ["Ge", "4i", 0.1075, 0, 0.3908], ["Ge", "4i", 0.2911, 0, 0.9503]], "relaxed_in": "r²SCAN", "starting_structure": "a guess, made by putting other elements into another crystal's structure, and relaxing or resizing it with learned potentials"}, "ground_state": {"method": "r²SCAN", "program": "our DFT code", "energy_above_hull_meV_per_atom": 37, "magnetic_order": "none"}, "notes_on_the_results": {"notes": ["Within 1.5 eV of the Fermi level the density of states, per eV and atom and averaged over about 0.1 eV, is highest (0.59) at −1.35 eV. Within 1.5 eV of the Fermi level it is lowest (0.048) at +0.10 eV."]}, "run_times": {"this_property": ["Our DFT code, r²SCAN single point with density of states, 2 runs (9 atoms, 405 k-points, 2,312-point k-mesh for the density of states): 45 to 58 s each on 16 vCPUs (AMD EPYC).", "Of these, the runs added for the analysis of the shells (methods run: r²SCAN) used 15 vCPU-minutes.", "Of these, the runs added for the analysis of the Fermi level (methods run: r²SCAN) used 12 vCPU-minutes.", "A calculation may also rest on runs that weren't added for it."]}}